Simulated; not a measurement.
{"series": "Adsorption of fluorinating gases on chlorinated monoclinic HfO₂(-111), with 2.3 terminal Cl and 6.9 bridging Cl per nm²", "what_changes": "the gas", "about": "These values are gathered from the members' own records, and the series may have further members that aren't given here. A pair of members is compared in the methods that have both. The methods disagree on it if two put it in opposite orders, each by more than any stated margin, and it's otherwise too close to tell if one is within that margin. Signs are counted likewise. A percentage is null where the mean size is within the margin. Agreement between methods doesn't show that they're right.", "quantities": [{"quantity": "adsorption energy, in eV", "methods_and_checks": ["Plane-wave PAW DFT, with one adsorbate in a periodic slab's cell. A learned potential proposed the poses, r²SCAN+rVV10 relaxed the best, and the other functionals took its lowest structure, which they relaxed again on metals and left as it was elsewhere, so another form may be lower in them. Each value is for the lowest structure found in which the adsorbate stays whole, counted from the clean slab and the free adsorbate, and is negative for binding. A member that reacted in every start, or in effect in its lowest structure, is missing. Reactions weren't searched for and no barrier was calculated, so a member with no remark on a lower product may be only metastable too. Members can also differ in their cell, as each one's coverage shows, and unlike surfaces in their slab's thickness and in how fully they're ended."], "members": [{"member": "HF", "note": "0.8 per nm²; hydrogen-bonded; the search also met a lower product of a reaction, at -0.87 eV in r²SCAN+rVV10; its class is unchecked against measurements", "r²SCAN+rVV10": -0.38, "rev-vdW-DF2": -0.32, "RPBE-D3": -0.27, "HSE06-D3": -0.33, "ωB97M-V": -0.34}, {"member": "F2", "note": "0.8 per nm²; F partly bonded to the surface's Cl at 2.27 Å; the search also met a lower product of a reaction, at -4.94 eV in r²SCAN+rVV10; its class is unchecked against measurements", "r²SCAN+rVV10": -0.27, "rev-vdW-DF2": -0.37, "RPBE-D3": -0.18, "HSE06-D3": 0.15, "ωB97M-V": 0.27}, {"member": "NF3", "note": "0.8 per nm²; no bond to the surface; its class is unchecked against measurements", "r²SCAN+rVV10": -0.22, "rev-vdW-DF2": -0.16, "RPBE-D3": -0.11, "HSE06-D3": -0.17, "ωB97M-V": -0.22}, {"member": "SF6", "note": "0.8 per nm²; no bond to the surface; its class is unchecked against measurements", "r²SCAN+rVV10": -0.27, "rev-vdW-DF2": -0.2, "RPBE-D3": -0.2, "HSE06-D3": -0.27, "ωB97M-V": -0.27}, {"member": "ClF3", "note": "0.8 per nm²; F bonded to the surface's Hf at 2.12 Å, with 1 Cl–F bond much stretched; the search also met a lower product of a reaction, at -1.51 eV in r²SCAN+rVV10; its class is unchecked against measurements; its own record has a doubt", "r²SCAN+rVV10": -0.71, "rev-vdW-DF2": -0.63, "RPBE-D3": -0.27, "HSE06-D3": -0.46, "ωB97M-V": -0.42}, {"member": "XeF2", "note": "0.8 per nm²; no bond to the surface; the search also met a lower product of a reaction, at -3.33 eV in r²SCAN+rVV10; its class is unchecked against measurements", "r²SCAN+rVV10": -0.35, "rev-vdW-DF2": -0.28, "RPBE-D3": -0.24, "HSE06-D3": -0.38, "ωB97M-V": -0.38}], "agreement": {"margin": 0.05, "all methods": {"on_each_member's_sign": {"agree": 5, "disagree": 1}, "on_each_pair's_order": {"agree": 6, "disagree": 3, "too_close_to_tell": 6}}, "rev-vdW-DF2 against r²SCAN+rVV10": {"on_each_member's_sign": {"agree": 6, "disagree": 0}, "on_each_pair's_order": {"agree": 9, "disagree": 1, "too_close_to_tell": 5}, "mean_difference": 0.04, "mean_absolute_difference_as_percent_of_the_mean_size": 20.0, "mean_absolute_difference_in_changes_between_members_as_percent_of_their_mean_size": 32.9}, "RPBE-D3 against r²SCAN+rVV10": {"on_each_member's_sign": {"agree": 6, "disagree": 0}, "on_each_pair's_order": {"agree": 8, "disagree": 0, "too_close_to_tell": 7}, "mean_difference": 0.155, "mean_absolute_difference_as_percent_of_the_mean_size": 42.3, "mean_absolute_difference_in_changes_between_members_as_percent_of_their_mean_size": 66.8}, "HSE06-D3 against r²SCAN+rVV10": {"on_each_member's_sign": {"agree": 5, "disagree": 1}, "on_each_pair's_order": {"agree": 11, "disagree": 0, "too_close_to_tell": 4}, "mean_difference": 0.123, "mean_absolute_difference_as_percent_of_the_mean_size": 36.4, "mean_absolute_difference_in_changes_between_members_as_percent_of_their_mean_size": 104.9}, "ωB97M-V against r²SCAN+rVV10": {"on_each_member's_sign": {"agree": 5, "disagree": 1}, "on_each_pair's_order": {"agree": 10, "disagree": 0, "too_close_to_tell": 5}, "mean_difference": 0.14, "mean_absolute_difference_as_percent_of_the_mean_size": 40.9, "mean_absolute_difference_in_changes_between_members_as_percent_of_their_mean_size": 131.5}}}]}